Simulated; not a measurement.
{"formula": "Sc2Ir3Zn", "space_group": "P-3m1", "property": "Bader charges", "method": {"name": "r²SCAN, with Bader's analysis of the density", "program": "our DFT code", "known_error": "In our tests on over 100 crystals, our DFT code's and VASP's mean charges of an element differed by 0.01 e in the median, and by about 0.3 e at most, in perchlorates, where our DFT code's match a calculation with all the electrons."}, "notes": ["A Bader charge is not an oxidation state: in a salt it's usually smaller, and in an alloy it also counts how the atoms share the space.", "Our own script averages the atoms' charges, and gives any maximum of the density on a bond between two like atoms of a non-metal or metalloid to those atoms.", "Electrons between the atoms, as in an electride, count as an atom's unless the density has a maximum there.", "The values leave out spin–orbit coupling."], "structure": {"cell": {"a": 4.459, "c": 5.392}, "sites": [["Sc", "2d", "1/3", "2/3", 0.1796], ["Ir", "1a", 0, 0, 0], ["Ir", "2d", "1/3", "2/3", 0.67], ["Zn", "1b", 0, 0, 0.5]], "relaxed_in": "r²SCAN", "starting_structure": "a guess, made by putting other elements into another crystal's structure, and relaxing or resizing it with learned potentials"}, "values": {"mean_charges_e": {"Sc": 1.62, "Ir": -1.24, "Zn": 0.48}, "mean_basin_volumes_Å3": {"Sc": 9.0, "Ir": 21.2, "Zn": 11.1}}, "ground_state": {"method": "r²SCAN", "program": "our DFT code", "energy_above_hull_meV_per_atom": 13, "magnetic_order": "none"}, "run_times": {"this_property": ["Our DFT code, r²SCAN single point with Bader charges (6 atoms, 972 k-points): 17 s on 4 vCPUs (AMD EPYC)."]}}